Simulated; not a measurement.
{"series": "Selective deposition: each precursor on a layer of hexyne [3-hexyne] on amorphous TiO₂ with 4.1 OH per nm²", "what_changes": "the precursor", "about": "These values are gathered from the members' own records, and the series may have further members that aren't given here. A pair of members is compared in the methods that have both. The methods disagree on it if two put it in opposite orders, each by more than any stated margin, and it's otherwise too close to tell if one is within that margin. Signs are counted likewise. A percentage is null where the mean size is within the margin. Agreement between methods doesn't show that they're right.", "quantities": [{"quantity": "the whole precursor's adsorption energy on the full layer, in eV", "methods_and_checks": ["Plane-wave PAW DFT on slabs in the DFT code. Learned potentials proposed the structures, r²SCAN+rVV10 converged them, and any other method is a single point on those. Energies have no zero-point terms. Each member has the fastest of its searched reactions, by transition-state theory at 250 °C and 10 Pa, so the sort can change along the series. A product can fall back until its by-product leaves, or until a further step uses it up, which is assumed to take a second. An H atom that splits off an arriving molecule on a metal is assumed not to return. The layer is one packing in a small periodic cell, on an ideal slab, and a missing molecule repeats in every cell. A real layer has a range of gaps, and boundaries and dirt, and can spread aside to make room. A co-reactant can also change it, as by hydrolysing a silane's remaining ligands. So these numbers don't say whether a real film grows. No barrier in a layer has been checked against a measurement. Forty cases on layers were searched again, from another seed and with twice the effort. In r²SCAN+rVV10, 76 bound states moved by 0.06 eV on average (5% of the binding), and three were lower by 0.2 to 0.9 eV. 126 reactions' tops moved by 0.15 eV (13% of their mean distance from the gas's level): 12 were lower by 0.2 to 1.3 eV, and 14 higher by 0.2 to 1.0. So the fastest rate at 250 °C moved over a hundredfold on 17 of 75 faces. Both searches share their potentials and their rules for sites, and can miss the same path. These are calculated steps on ideal slabs, and no forecast of whether or where a film grows, even where the methods agree. A rule that we built on such steps called 22 of 50 published cases of selective deposition rightly (44%), where always saying “no selectivity” gets 25."], "members": [{"member": "Hf(NMe₂)₄ [tetrakis(dimethylamido)hafnium]", "r²SCAN+rVV10": -0.68, "rev-vdW-DF2": -0.53, "optB88-vdW": -0.94, "HSE06-D3(BJ)": -0.68}, {"member": "HfCl₄ [hafnium tetrachloride]", "r²SCAN+rVV10": -1.92, "rev-vdW-DF2": -1.58, "optB88-vdW": -1.84, "HSE06-D3(BJ)": -2.11}, {"member": "MoCl₅ [molybdenum pentachloride]", "r²SCAN+rVV10": -0.99, "rev-vdW-DF2": -0.66, "optB88-vdW": -1.0, "HSE06-D3(BJ)": -1.31}, {"member": "MoO₂Cl₂ [dichlorodioxomolybdenum]", "r²SCAN+rVV10": -0.75, "rev-vdW-DF2": -0.54, "optB88-vdW": -0.69, "HSE06-D3(BJ)": -0.8}, {"member": "Ru(EtCp)₂ [bis(ethylcyclopentadienyl)ruthenium]", "r²SCAN+rVV10": -0.68, "rev-vdW-DF2": -0.59, "optB88-vdW": -0.91, "HSE06-D3(BJ)": -0.7}, {"member": "Ru(tmm)(CO)₃ [tricarbonyl(trimethylenemethane)ruthenium]", "r²SCAN+rVV10": -0.49, "rev-vdW-DF2": -0.39, "optB88-vdW": -0.66, "HSE06-D3(BJ)": -0.51}], "agreement": {"margin": 0.1, "all methods": {"on_each_member's_sign": {"agree": 6, "disagree": 0}, "on_each_pair's_order": {"agree": 9, "disagree": 1, "too_close_to_tell": 5}}, "rev-vdW-DF2 against r²SCAN+rVV10": {"on_each_member's_sign": {"agree": 6, "disagree": 0}, "on_each_pair's_order": {"agree": 11, "disagree": 0, "too_close_to_tell": 4}, "mean_difference": 0.203, "mean_absolute_difference_as_percent_of_the_mean_size": 22.1, "mean_absolute_difference_in_changes_between_members_as_percent_of_their_mean_size": 24.5}, "optB88-vdW against r²SCAN+rVV10": {"on_each_member's_sign": {"agree": 6, "disagree": 0}, "on_each_pair's_order": {"agree": 9, "disagree": 0, "too_close_to_tell": 6}, "mean_difference": -0.0883, "mean_absolute_difference_as_percent_of_the_mean_size": 14.7, "mean_absolute_difference_in_changes_between_members_as_percent_of_their_mean_size": 33.5}, "HSE06-D3(BJ) against r²SCAN+rVV10": {"on_each_member's_sign": {"agree": 6, "disagree": 0}, "on_each_pair's_order": {"agree": 12, "disagree": 0, "too_close_to_tell": 3}, "mean_difference": -0.1, "mean_absolute_difference_as_percent_of_the_mean_size": 10.9, "mean_absolute_difference_in_changes_between_members_as_percent_of_their_mean_size": 26.3}}}, {"quantity": "the energy of the fastest reaction's top on the full layer, from the reactants, in eV", "methods_and_checks": ["Plane-wave PAW DFT on slabs in the DFT code. Learned potentials proposed the structures, r²SCAN+rVV10 converged them, and any other method is a single point on those. Energies have no zero-point terms. Each member has the fastest of its searched reactions, by transition-state theory at 250 °C and 10 Pa, so the sort can change along the series. A product can fall back until its by-product leaves, or until a further step uses it up, which is assumed to take a second. An H atom that splits off an arriving molecule on a metal is assumed not to return. The layer is one packing in a small periodic cell, on an ideal slab, and a missing molecule repeats in every cell. A real layer has a range of gaps, and boundaries and dirt, and can spread aside to make room. A co-reactant can also change it, as by hydrolysing a silane's remaining ligands. So these numbers don't say whether a real film grows. No barrier in a layer has been checked against a measurement. Forty cases on layers were searched again, from another seed and with twice the effort. In r²SCAN+rVV10, 76 bound states moved by 0.06 eV on average (5% of the binding), and three were lower by 0.2 to 0.9 eV. 126 reactions' tops moved by 0.15 eV (13% of their mean distance from the gas's level): 12 were lower by 0.2 to 1.3 eV, and 14 higher by 0.2 to 1.0. So the fastest rate at 250 °C moved over a hundredfold on 17 of 75 faces. Both searches share their potentials and their rules for sites, and can miss the same path. These are calculated steps on ideal slabs, and no forecast of whether or where a film grows, even where the methods agree. A rule that we built on such steps called 22 of 50 published cases of selective deposition rightly (44%), where always saying “no selectivity” gets 25."], "members": [{"member": "Hf(NMe₂)₄ [tetrakis(dimethylamido)hafnium]", "note": "O–H* + Hf(NMe₂)₄ → O–Hf(NMe₂)₃* + HNMe₂. Somewhere on its path other bonds changed too, or an inhibitor was pushed up.", "r²SCAN+rVV10": 0.13, "rev-vdW-DF2": 0.56, "optB88-vdW": 0.04, "HSE06-D3(BJ)": 0.37}, {"member": "HfCl₄ [hafnium tetrachloride]", "note": "O–H* + HfCl₄ → O–HfCl₃* + HCl. Somewhere on its path other bonds changed too, or an inhibitor was pushed up.", "r²SCAN+rVV10": -0.97, "rev-vdW-DF2": -0.77, "optB88-vdW": -1.1, "HSE06-D3(BJ)": -1.22}, {"member": "MoCl₅ [molybdenum pentachloride]", "note": "O–H* + MoCl₅ → O–MoCl₄* + HCl. Its top is a constrained structure, and no saddle.", "r²SCAN+rVV10": -0.41, "rev-vdW-DF2": 0.14, "optB88-vdW": -0.2, "HSE06-D3(BJ)": -0.59}, {"member": "MoO₂Cl₂ [dichlorodioxomolybdenum]", "note": "O–H* + MoO₂Cl₂ → O–MoO₂Cl* + HCl. Somewhere on its path other bonds changed too, or an inhibitor was pushed up.", "r²SCAN+rVV10": -0.48, "rev-vdW-DF2": -0.29, "optB88-vdW": -0.56, "HSE06-D3(BJ)": -0.73}, {"member": "Ru(EtCp)₂ [bis(ethylcyclopentadienyl)ruthenium]", "note": "O–[C₆H₁₁]* + Ru(EtCp)₂ → O–Ru(EtCp)* + [C₆H₁₁]EtCp, where the inhibitor's group is in square brackets. Somewhere on its path other bonds changed too, or an inhibitor was pushed up.", "r²SCAN+rVV10": 2.43, "rev-vdW-DF2": 2.5, "optB88-vdW": 2.03, "HSE06-D3(BJ)": 2.73}, {"member": "Ru(tmm)(CO)₃ [tricarbonyl(trimethylenemethane)ruthenium]", "note": "Ru(tmm)(CO)₃ → Ru(tmm)(CO)₂* + CO. It rises to its products. Somewhere on its path other bonds changed too, or an inhibitor was pushed up."}], "agreement": {"margin": 0.1, "all methods": {"on_each_member's_sign": {"agree": 3, "disagree": 1, "too_close_to_tell": 1}, "on_each_pair's_order": {"agree": 9, "disagree": 0, "too_close_to_tell": 1}}, "rev-vdW-DF2 against r²SCAN+rVV10": {"on_each_member's_sign": {"agree": 4, "disagree": 1}, "on_each_pair's_order": {"agree": 9, "disagree": 0, "too_close_to_tell": 1}, "mean_difference": 0.288, "mean_absolute_difference_as_percent_of_the_mean_size": 32.6, "mean_absolute_difference_in_changes_between_members_as_percent_of_their_mean_size": 16.2}, "optB88-vdW against r²SCAN+rVV10": {"on_each_member's_sign": {"agree": 4, "disagree": 0, "too_close_to_tell": 1}, "on_each_pair's_order": {"agree": 9, "disagree": 0, "too_close_to_tell": 1}, "mean_difference": -0.098, "mean_absolute_difference_as_percent_of_the_mean_size": 20.6, "mean_absolute_difference_in_changes_between_members_as_percent_of_their_mean_size": 17.1}, "HSE06-D3(BJ) against r²SCAN+rVV10": {"on_each_member's_sign": {"agree": 5, "disagree": 0}, "on_each_pair's_order": {"agree": 9, "disagree": 0, "too_close_to_tell": 1}, "mean_difference": -0.028, "mean_absolute_difference_as_percent_of_the_mean_size": 27.6, "mean_absolute_difference_in_changes_between_members_as_percent_of_their_mean_size": 21.5}}}, {"quantity": "the whole precursor's adsorption energy on the layer with one molecule missing, in eV", "methods_and_checks": ["Plane-wave PAW DFT on slabs in the DFT code. Learned potentials proposed the structures, r²SCAN+rVV10 converged them, and any other method is a single point on those. Energies have no zero-point terms. Each member has the fastest of its searched reactions, by transition-state theory at 250 °C and 10 Pa, so the sort can change along the series. A product can fall back until its by-product leaves, or until a further step uses it up, which is assumed to take a second. An H atom that splits off an arriving molecule on a metal is assumed not to return. The layer is one packing in a small periodic cell, on an ideal slab, and a missing molecule repeats in every cell. A real layer has a range of gaps, and boundaries and dirt, and can spread aside to make room. A co-reactant can also change it, as by hydrolysing a silane's remaining ligands. So these numbers don't say whether a real film grows. No barrier in a layer has been checked against a measurement. Forty cases on layers were searched again, from another seed and with twice the effort. In r²SCAN+rVV10, 76 bound states moved by 0.06 eV on average (5% of the binding), and three were lower by 0.2 to 0.9 eV. 126 reactions' tops moved by 0.15 eV (13% of their mean distance from the gas's level): 12 were lower by 0.2 to 1.3 eV, and 14 higher by 0.2 to 1.0. So the fastest rate at 250 °C moved over a hundredfold on 17 of 75 faces. Both searches share their potentials and their rules for sites, and can miss the same path. These are calculated steps on ideal slabs, and no forecast of whether or where a film grows, even where the methods agree. A rule that we built on such steps called 22 of 50 published cases of selective deposition rightly (44%), where always saying “no selectivity” gets 25."], "members": [{"member": "Hf(NMe₂)₄ [tetrakis(dimethylamido)hafnium]", "note": "It binds more strongly beyond a barrier to its entry.", "r²SCAN+rVV10": -0.89, "rev-vdW-DF2": -0.7, "optB88-vdW": -1.13, "HSE06-D3(BJ)": -0.93}, {"member": "HfCl₄ [hafnium tetrachloride]", "r²SCAN+rVV10": -2.24, "rev-vdW-DF2": -1.9, "optB88-vdW": -2.16, "HSE06-D3(BJ)": -2.42}, {"member": "MoCl₅ [molybdenum pentachloride]", "r²SCAN+rVV10": -1.45, "rev-vdW-DF2": -1.16, "optB88-vdW": -1.36, "HSE06-D3(BJ)": -1.44}, {"member": "MoO₂Cl₂ [dichlorodioxomolybdenum]", "r²SCAN+rVV10": -1.03, "rev-vdW-DF2": -0.73, "optB88-vdW": -0.99, "HSE06-D3(BJ)": -1.03}, {"member": "Ru(EtCp)₂ [bis(ethylcyclopentadienyl)ruthenium]", "r²SCAN+rVV10": -1.08, "rev-vdW-DF2": -0.95, "optB88-vdW": -1.38, "HSE06-D3(BJ)": -1.18}, {"member": "Ru(tmm)(CO)₃ [tricarbonyl(trimethylenemethane)ruthenium]", "r²SCAN+rVV10": -0.72, "rev-vdW-DF2": -0.57, "optB88-vdW": -0.9, "HSE06-D3(BJ)": -0.74, "ωB97M-V": -0.78}], "agreement": {"margin": 0.1, "all methods": {"on_each_member's_sign": {"agree": 6, "disagree": 0}, "on_each_pair's_order": {"agree": 11, "disagree": 1, "too_close_to_tell": 3}}, "rev-vdW-DF2 against r²SCAN+rVV10": {"on_each_member's_sign": {"agree": 6, "disagree": 0}, "on_each_pair's_order": {"agree": 13, "disagree": 0, "too_close_to_tell": 2}, "mean_difference": 0.233, "mean_absolute_difference_as_percent_of_the_mean_size": 18.9, "mean_absolute_difference_in_changes_between_members_as_percent_of_their_mean_size": 17.1}, "optB88-vdW against r²SCAN+rVV10": {"on_each_member's_sign": {"agree": 6, "disagree": 0}, "on_each_pair's_order": {"agree": 11, "disagree": 1, "too_close_to_tell": 3}, "mean_difference": -0.085, "mean_absolute_difference_as_percent_of_the_mean_size": 12.6, "mean_absolute_difference_in_changes_between_members_as_percent_of_their_mean_size": 33.5}, "HSE06-D3(BJ) against r²SCAN+rVV10": {"on_each_member's_sign": {"agree": 6, "disagree": 0}, "on_each_pair's_order": {"agree": 13, "disagree": 0, "too_close_to_tell": 2}, "mean_difference": -0.055, "mean_absolute_difference_as_percent_of_the_mean_size": 4.7, "mean_absolute_difference_in_changes_between_members_as_percent_of_their_mean_size": 13.6}}}, {"quantity": "the energy of the fastest reaction's top on the layer with one molecule missing, from the reactants, in eV", "methods_and_checks": ["Plane-wave PAW DFT on slabs in the DFT code. Learned potentials proposed the structures, r²SCAN+rVV10 converged them, and any other method is a single point on those. Energies have no zero-point terms. Each member has the fastest of its searched reactions, by transition-state theory at 250 °C and 10 Pa, so the sort can change along the series. A product can fall back until its by-product leaves, or until a further step uses it up, which is assumed to take a second. An H atom that splits off an arriving molecule on a metal is assumed not to return. The layer is one packing in a small periodic cell, on an ideal slab, and a missing molecule repeats in every cell. A real layer has a range of gaps, and boundaries and dirt, and can spread aside to make room. A co-reactant can also change it, as by hydrolysing a silane's remaining ligands. So these numbers don't say whether a real film grows. No barrier in a layer has been checked against a measurement. Forty cases on layers were searched again, from another seed and with twice the effort. In r²SCAN+rVV10, 76 bound states moved by 0.06 eV on average (5% of the binding), and three were lower by 0.2 to 0.9 eV. 126 reactions' tops moved by 0.15 eV (13% of their mean distance from the gas's level): 12 were lower by 0.2 to 1.3 eV, and 14 higher by 0.2 to 1.0. So the fastest rate at 250 °C moved over a hundredfold on 17 of 75 faces. Both searches share their potentials and their rules for sites, and can miss the same path. These are calculated steps on ideal slabs, and no forecast of whether or where a film grows, even where the methods agree. A rule that we built on such steps called 22 of 50 published cases of selective deposition rightly (44%), where always saying “no selectivity” gets 25."], "members": [{"member": "Hf(NMe₂)₄ [tetrakis(dimethylamido)hafnium]", "note": "O–H* + Hf(NMe₂)₄ → O–Hf(NMe₂)₃* + HNMe₂. Its top is a constrained structure, and no saddle. Somewhere on its path other bonds changed too, or an inhibitor was pushed up.", "r²SCAN+rVV10": -0.57, "rev-vdW-DF2": -0.25, "optB88-vdW": -0.68, "HSE06-D3(BJ)": -0.57}, {"member": "HfCl₄ [hafnium tetrachloride]", "note": "O–H* + HfCl₄ → O–HfCl₃* + HCl. Somewhere on its path other bonds changed too, or an inhibitor was pushed up.", "r²SCAN+rVV10": -1.25, "rev-vdW-DF2": -1.06, "optB88-vdW": -1.3, "HSE06-D3(BJ)": -1.35}, {"member": "MoCl₅ [molybdenum pentachloride]", "note": "O–H* + MoCl₅ → O–MoCl₄* + HCl. Somewhere on its path other bonds changed too, or an inhibitor was pushed up.", "r²SCAN+rVV10": -0.33, "rev-vdW-DF2": -0.08, "optB88-vdW": -0.36, "HSE06-D3(BJ)": -0.35}, {"member": "MoO₂Cl₂ [dichlorodioxomolybdenum]", "note": "O–H* + MoO₂Cl₂ → O–MoO₂Cl* + HCl. Somewhere on its path other bonds changed too, or an inhibitor was pushed up.", "r²SCAN+rVV10": -0.89, "rev-vdW-DF2": -0.68, "optB88-vdW": -0.9, "HSE06-D3(BJ)": -1.06}, {"member": "Ru(EtCp)₂ [bis(ethylcyclopentadienyl)ruthenium]", "note": "O–H* + Ru(EtCp)₂ → O–Ru(EtCp)* + EtCpH. Somewhere on its path other bonds changed too, or an inhibitor was pushed up.", "r²SCAN+rVV10": 1.13, "rev-vdW-DF2": 1.23, "optB88-vdW": 0.68, "HSE06-D3(BJ)": 1.34}, {"member": "Ru(tmm)(CO)₃ [tricarbonyl(trimethylenemethane)ruthenium]", "note": "O–H* + Ru(tmm)(CO)₃ → O–Ru(CO)₃(tmm·H)*. Somewhere on its path other bonds changed too, or an inhibitor was pushed up.", "r²SCAN+rVV10": 0.49, "rev-vdW-DF2": 0.62, "optB88-vdW": 0.28, "HSE06-D3(BJ)": 0.64, "ωB97M-V": 0.67}], "agreement": {"margin": 0.1, "all methods": {"on_each_member's_sign": {"agree": 5, "disagree": 0, "too_close_to_tell": 1}, "on_each_pair's_order": {"agree": 15, "disagree": 0}}, "rev-vdW-DF2 against r²SCAN+rVV10": {"on_each_member's_sign": {"agree": 5, "disagree": 0, "too_close_to_tell": 1}, "on_each_pair's_order": {"agree": 15, "disagree": 0}, "mean_difference": 0.2, "mean_absolute_difference_as_percent_of_the_mean_size": 25.8, "mean_absolute_difference_in_changes_between_members_as_percent_of_their_mean_size": 9.1}, "optB88-vdW against r²SCAN+rVV10": {"on_each_member's_sign": {"agree": 6, "disagree": 0}, "on_each_pair's_order": {"agree": 15, "disagree": 0}, "mean_difference": -0.143, "mean_absolute_difference_as_percent_of_the_mean_size": 18.5, "mean_absolute_difference_in_changes_between_members_as_percent_of_their_mean_size": 17.2}, "HSE06-D3(BJ) against r²SCAN+rVV10": {"on_each_member's_sign": {"agree": 6, "disagree": 0}, "on_each_pair's_order": {"agree": 15, "disagree": 0}, "mean_difference": 0.0117, "mean_absolute_difference_as_percent_of_the_mean_size": 13.9, "mean_absolute_difference_in_changes_between_members_as_percent_of_their_mean_size": 16.4}}}]}